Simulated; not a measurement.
{"series": "Local modes of C_Al–Si_Al in α-Al₂O₃, by charge", "what_changes": "the charge", "about": "These values are gathered from the members' own records, and the series may have further members that aren't given here. A pair of members is compared in the methods that have both. The methods disagree on it if two put it in opposite orders, each by more than any stated margin, and it's otherwise too close to tell if one is within that margin. Signs are counted likewise. A percentage is null where the mean size is within the margin. Agreement between methods doesn't show that they're right.", "quantities": [{"quantity": "the harmonic wavenumber of the highest local vibrational mode of the defect's light atoms and their neighbours, in cm⁻¹", "methods_and_checks": ["Plane-wave PAW DFT in VASP, by finite displacements, in cells of 64 to 224 sites. Each method relaxes the defect itself, on one fixed lattice. A mode counts as local only outside the host's phonon bands, so a defect with none may still vibrate faster than one whose mode lies in a gap between them. Another method's value is for the mode that is highest in r²SCAN, though it may not be that method's own highest. It's r²SCAN's value times their ratio, which may be from a smaller cell or fewer k-points. A small v is a vacancy. For modes of heavier atoms, r²SCAN passed a check against 45 measured lines in semiconductors, with none in an oxide. It found no mode for one. Its harmonic values of the rest were 2.0% off on average and 9% at worst, and its changes between defects in one host were 8% off, with the right sign in 269 of the 270 that were over 3%. HSE06 was about 2% off, and PBEsol and RPBE 3 to 4% too low."], "members": [{"member": "-1", "note": "In r²SCAN it lies 34% above the host's phonon bands. The light atom with the largest share is C (68%), which is nearest to O at 1.42 Å and O at 1.45 Å.", "r²SCAN": 1173.0, "HSE06": 1207.0, "PBEsol": 1145.0, "RPBE": 1141.0}, {"member": "0", "note": "In r²SCAN it lies 12% above the host's phonon bands. The light atom with the largest share is C (75%), which is nearest to O at 1.50 Å and O at 1.51 Å.", "r²SCAN": 978.0, "HSE06": 1009.0, "PBEsol": 943.0, "RPBE": 950.0}, {"member": "+1", "note": "In r²SCAN it lies 26% above the host's phonon bands. The light atom with the largest share is C (72%), which is nearest to O at 1.40 Å and O at 1.40 Å.", "r²SCAN": 1103.0, "HSE06": 1154.0, "PBEsol": 1110.0, "RPBE": 1089.0}, {"member": "+2", "note": "In r²SCAN it lies 60% above the host's phonon bands. The light atom with the largest share is C (75%), which is nearest to O at 1.30 Å and O at 1.30 Å.", "r²SCAN": 1406.0, "HSE06": 1447.0, "PBEsol": 1396.0, "RPBE": 1380.0}], "agreement": {"margin": 10.0, "all methods": {"on_each_member's_sign": {"agree": 4, "disagree": 0}, "on_each_pair's_order": {"agree": 6, "disagree": 0}}, "HSE06 against r²SCAN": {"on_each_member's_sign": {"agree": 4, "disagree": 0}, "on_each_pair's_order": {"agree": 6, "disagree": 0}, "mean_difference": 39.2, "mean_absolute_difference_as_percent_of_the_mean_size": 3.4, "mean_absolute_difference_in_changes_between_members_as_percent_of_their_mean_size": 4.9}, "PBEsol against r²SCAN": {"on_each_member's_sign": {"agree": 4, "disagree": 0}, "on_each_pair's_order": {"agree": 6, "disagree": 0}, "mean_difference": -16.5, "mean_absolute_difference_as_percent_of_the_mean_size": 1.7, "mean_absolute_difference_in_changes_between_members_as_percent_of_their_mean_size": 10.6}, "RPBE against r²SCAN": {"on_each_member's_sign": {"agree": 4, "disagree": 0}, "on_each_pair's_order": {"agree": 6, "disagree": 0}, "mean_difference": -25.0, "mean_absolute_difference_as_percent_of_the_mean_size": 2.1, "mean_absolute_difference_in_changes_between_members_as_percent_of_their_mean_size": 4.1}}}]}